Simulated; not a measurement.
{"material": "Pbam Y₄C₅(010) on P4₂/nmc HgI₂(001)", "family": "metals on semiconductors and insulators", "design": {"substrate": "HgI2", "film": "Y4C5", "fit": 1}, "method": "One abrupt interface between two stoichiometric slabs in vacuum, at 0 K, with the film strained to the substrate. Indices are on the axes of each space group's standard setting. Each crystal was relaxed beforehand in r²SCAN+rVV10 in VASP. The learned potential PET-MAD ranked its faces and endings, and with D3 chose the arrangement, and but for magnetic metals and some other magnets set the film's thinning and inner displacements and each slab's far face, which DFT holds as they are. r²SCAN+rVV10 in our DFT code (PAW, 480 eV, dipole correction) relaxed up to 6 Å on each side of the interface, and the same atoms of each slab alone, for up to three pairs of endings. The values are those of the pair with the highest work of separation less the cost of its two cuts, which is the potential's less what the bare slabs gain in DFT. Band edges are those of the unstrained bulk crystals in HSE06, plus any spin–orbit shift from r²SCAN in VASP, lined up by the atoms' potentials in each slab's middle, and followed to the interface along any field there.", "check_against_measurements": {"summary": "The barriers were compared with published measurements on 249 pairs, whatever face was measured and with a pair's two barriers related by its measured gap, and were 0.45 eV off for electrons and 0.53 for holes (root mean square), with the largest misses on wide gaps. Their differences between two substrates under one metal beat predicting none, though for electrons only narrowly without the gaps of over 5 eV, but those between two metals on one substrate didn't: they were 0.44 eV off against 0.38, though 70% of those measured at 0.2 eV or more had the right sign. The works were compared with those of 62 pairs, mostly from liquid drops on ceramics or glass and then raised by 28% (the median by which the solid metals' calculated surface energies exceed their liquids' measured surface tensions), and were 0.76 J/m² too high on average, most of all on nitrides, SiC and diamond, and their differences were worse than predicting none (1.04 against 0.54 J/m²). The dipole is unchecked. Where two metals' barriers were calculated to differ by 0.65 eV or more, the measured difference was typically a third of that, so a ranking of metals is the calculation's, and may not hold in real contacts. The 25 electron barriers that were calculated at 0.6 eV or less, with 1.5 eV or more for holes, were 0.5 eV too low on average. About a fifth of the library was added after this comparison: most of its magnets, ordered alloys and semimetals, every crystal of over 24 atoms, and those with Pr, Nd or a noble gas. Eleven electron barriers with those metals, seven of them Cr's, were then 0.77 eV off, or 0.43 without Cr on BN, which was 2.2 eV too low. Three more were stopped unfinished.", "properties": {"electron barrier": {"bar": "missed, with an error in a change of substrate of 0.63 eV, against a bar of 0.40 and 1.31 for predicting no change", "least_change_taken_as_resolved": "0.65 eV"}, "hole barrier": {"bar": "missed, with an error in a change of substrate of 0.80 eV, against a bar of 0.40 and 1.71 for predicting no change", "least_change_taken_as_resolved": "0.8 eV"}}, "failed": {"a barrier's change between two metals on one substrate": "an error of 0.44 eV, against a bar of 0.40 and 0.38 for predicting no change", "work of separation": "an error in a change of 1.04 J/m², against a bar of 0.45 and 0.54 for predicting no change"}}, "known_limit": "Against measurements of liquid metals on crystals with a gap, this method's works of separation did worse than predicting no change. They are those of ideal, clean faces, and can be many times the measured ones, above all on diamond, SiC and nitrides.", "warnings": ["Nothing tests how far the two crystals would react in time, or whether this interface could be grown. Other faces, endings or oxygen contents can give very different values."], "caution": "Some of these results are doubtful; see the notes after them.", "substrate": {"formula": "HgI2", "space_group": "P4_2/nmc", "lattice_lengths_A": [4.403, 4.403, 12.571], "face": "(001)", "cells_in_the_ending": 1, "outer_planes_before_relaxing": "I, Hg at 1.8 Å", "on_the_relaxed_bare_face": "each element's outermost atom lies at a depth of 0.0 Å for I and 1.8 Å for Hg", "hse06_gap_eV": 1.77, "r2scan_rvv10_gap_without_spin_orbit_coupling_eV": 1.47, "spin_orbit_coupling_included": true, "bare_ionisation_energy_eV": 6.24, "bare_electron_affinity_eV": 4.47}, "film": {"formula": "Y4C5", "space_group": "Pbam", "lattice_lengths_A": [6.567, 11.939, 3.661], "face": "(010)", "cells_in_the_ending": 1, "outer_planes_before_relaxing": "Y, C at 0.5 Å, Y at 1.0 Å, C at 2.4 Å", "on_the_relaxed_bare_face": "each element's outermost atom lies at a depth of 0.0 Å for Y and 0.5 Å for C", "note": "The lattice lengths are the unstrained crystal's, and the bare levels the strained film's.", "bare_work_function_eV": 3.15}, "fit": "5 cells of Y₄C₅(010) on 6 of HgI₂(001), with [102] along [120], in 116.3 Å² and 162 atoms; the film is strained by +0.2% and −3.4% in the plane and +0.9% along its normal", "values": {"electron_barrier_eV": -0.01, "hole_barrier_eV": 1.78, "work_of_separation_J_per_m2": 2.04, "shortest_distance_across_A": 2.97, "interface_dipole_eV": -1.31}, "standard_errors": {"electron_barrier_eV": 0.2, "hole_barrier_eV": 0.2, "interface_dipole_eV": 0.2}, "definitions": {"electron_barrier_eV": "The substrate's conduction edge less the Fermi level.", "hole_barrier_eV": "The Fermi level less the substrate's valence edge.", "work_of_separation_J_per_m2": "The energy to part the interface into two relaxed slabs, with the film still strained.", "shortest_distance_across_A": "The shortest distance between an atom of the substrate and one of the film.", "interface_dipole_eV": "How far joining raises the film's levels against the substrate's, from where a common vacuum level puts them.", "standard_errors": "Rough allowances for tied endings, a field in a slab, charge in r²SCAN's bands or a semimetal's gap on the k-mesh. They aren't statistical, and leave out the method's own error."}, "search": ["the learned potential PET-MAD, with D3's dispersion, relaxed 32 placings of 2 pairs of endings, and has a work of separation of 1.96 J/m² for this one", "HgI₂ ends, before relaxing and in one cell of its face, in I, Hg at 1.8 Å", "Y₄C₅ ends, before relaxing and in one cell of its face, in Y, C at 0.5 Å, Y at 1.0 Å, C at 2.4 Å"], "other_endings": ["in the same DFT with Y₄C₅ ending in C, Y at 0.5 Å, C at 0.9 Å, C at 1.3 Å, which ranks 0.16 J/m² behind: electron barrier 0.15 eV, hole barrier 1.62 eV, dipole −2.10 eV and work of separation 1.84 J/m², with a bare work function of 2.52 eV for Y₄C₅ and Y–I nearest across (its joined cell's furthest atom, of Hg, moved 3.03 Å; less sure, for charge in r²SCAN's own bands, a rearranged joined cell and the start of a reaction or of mixing)"], "bonding": "shortest distance across 2.97 Å (Y–I, the film's atom first); contacts within 1.17 times their covalent radii and 0.7 Å of both atoms' shortest: Y–I 16.3 per nm² at 2.97–3.54 Å, Y–Hg 1.7 per nm² at 3.04–3.08 Å", "structure": {"cell_A": [[4.403, 8.805, 0.0], [-8.805, 8.805, 0.0], [0.0, 0.0, 50.4]], "symbols": "I Hg I I Hg I I Hg I I Hg I I Hg I I Hg I I Hg I I Hg I I Hg I I Hg I I Hg I I Hg I I Hg I I Hg I I Hg I I Hg I I Hg I I Hg I I Hg I I Hg I I Hg I I Hg I I Hg I I Hg I C Y C C Y C Y C Y C Y C C Y C Y C Y C Y C C Y C Y C Y C Y C C Y C Y C Y C Y C C Y C Y C Y C Y C C Y C Y C Y C Y C C Y C Y C Y C Y C C Y C Y C Y C Y C C Y C Y C Y C Y C C Y C Y C Y", "substrate_atoms": 72, "positions_from_the_learned_potential_A": [[-2.19, 4.4, 7.35], [-4.39, 4.4, 9.12], [-4.39, 6.6, 10.88], [-2.2, 4.4, 13.53], [-2.2, 6.6, 15.3], [-4.4, 6.6, 17.07], [-2.2, 4.4, 19.82], [-4.4, 4.4, 21.59], [-4.4, 6.6, 23.36], [-2.4, 4.69, 26.54], [-1.33, 6.89, 29.44], [-4.68, 7.9, 31.14], [-2.19, 8.8, 7.35], [-4.39, 8.8, 9.12], [-4.39, 11.0, 10.88], [-2.2, 8.81, 13.53], [-2.2, 11.01, 15.3], [-4.4, 11.01, 17.07], [-2.2, 8.81, 19.82], [-4.4, 8.81, 21.59], [-4.4, 11.01, 23.36], [-0.85, 9.03, 26.71], [-1.96, 10.44, 29.51], [-5.46, 11.62, 31.06], [-2.19, 13.21, 7.35], [-4.39, 13.2, 9.12], [-4.39, 15.41, 10.88], [-2.2, 13.21, 13.53], [-6.6, 6.6, 15.3], [-4.4, 15.41, 17.07], [-2.2, 13.21, 19.82], [-4.4, 13.21, 21.59], [-4.4, 15.41, 23.36], [-2.29, 12.87, 26.62], [-5.62, 6.44, 26.71], [-4.19, 15.42, 29.95], [-6.59, 8.8, 7.35], [-8.79, 8.8, 9.12], [0.01, 2.2, 10.88], [-6.6, 8.81, 13.53], [-6.6, 11.01, 15.3], [-0.0, 2.2, 17.07], [-6.6, 8.81, 19.82], [0.0, 0.0, 21.59], [-0.0, 2.2, 23.36], [-5.0, 8.95, 27.07], [0.82, 2.14, 26.64], [-0.09, 3.29, 29.59], [-6.59, 13.21, 7.35], [0.01, 4.4, 9.12], [0.01, 6.6, 10.88], [2.2, 4.4, 13.53], [2.2, 6.6, 15.3], [0.0, 6.6, 17.07], [2.2, 4.4, 19.82], [-0.0, 4.4, 21.59], [0.0, 6.6, 23.36], [-6.24, 12.88, 26.3], [1.44, 6.5, 28.44], [1.6, 9.33, 31.08], [2.22, 8.8, 7.35], [0.01, 8.8, 9.12], [0.01, 11.0, 10.88], [2.2, 8.81, 13.53], [-2.2, 2.2, 15.3], [-0.0, 11.01, 17.07], [2.2, 8.81, 19.82], [-0.0, 8.81, 21.59], [-0.0, 11.01, 23.36], [3.41, 9.01, 26.83], [0.91, 11.05, 26.54], [-3.75, 4.27, 31.11], [-4.65, 5.8, 43.05], [-6.67, 7.19, 42.71], [-1.57, 6.77, 42.2], [-4.74, 5.9, 41.76], [-3.58, 8.08, 41.4], [-1.24, 6.82, 40.92], [-5.32, 5.78, 39.46], [-4.21, 7.92, 39.0], [-2.24, 6.56, 38.47], [-1.85, 14.29, 37.12], [-4.91, 7.74, 36.65], [-2.93, 6.4, 36.14], [-1.57, 14.33, 35.82], [-1.83, 8.62, 35.4], [-3.23, 6.35, 34.84], [-5.35, 5.69, 33.53], [-1.25, 8.76, 33.18], [-2.1, 6.68, 32.44], [0.63, 11.08, 43.05], [-1.38, 12.47, 42.71], [-0.69, 3.25, 42.2], [0.55, 11.18, 41.76], [-2.7, 4.56, 41.4], [-0.36, 3.29, 40.92], [-0.04, 11.06, 39.46], [-3.33, 4.4, 39.0], [-1.36, 3.04, 38.47], [-0.96, 10.78, 37.07], [-4.03, 4.21, 36.66], [-2.06, 2.88, 36.12], [-0.7, 10.81, 35.77], [-0.96, 5.08, 35.37], [-2.46, 2.78, 34.87], [-0.09, 10.95, 33.47], [-0.26, 5.25, 33.14], [-1.12, 3.12, 32.29], [1.51, 7.56, 43.05], [-0.5, 8.95, 42.71], [-4.21, 17.34, 42.2], [1.43, 7.66, 41.76], [2.58, 9.84, 41.4], [-8.29, 8.58, 40.92], [0.84, 7.54, 39.46], [1.96, 9.69, 39.0], [3.92, 8.32, 38.47], [-0.11, 7.25, 37.09], [1.23, 9.49, 36.65], [3.22, 8.16, 36.13], [0.16, 7.28, 35.79], [-0.08, 1.55, 35.4], [2.89, 8.07, 34.85], [0.79, 7.44, 33.51], [0.55, 1.67, 33.19], [4.16, 8.39, 32.44], [-6.41, 12.84, 43.05], [0.38, 5.43, 42.71], [-3.33, 13.82, 42.2], [-6.5, 12.94, 41.76], [-5.34, 15.13, 41.4], [-3.01, 13.86, 40.92], [1.72, 4.02, 39.46], [2.84, 6.16, 39.0], [-4.0, 13.6, 38.47], [0.78, 3.72, 37.1], [2.11, 5.96, 36.65], [-4.7, 13.46, 36.15], [1.04, 3.75, 35.8], [-3.58, 15.66, 35.49], [-5.03, 13.4, 34.86], [1.69, 3.87, 33.53], [-2.94, 15.83, 33.32], [-3.85, 13.77, 32.51], [-5.53, 9.32, 43.05], [-7.55, 10.71, 42.71], [-2.45, 10.29, 42.2], [-5.62, 9.42, 41.76], [-4.46, 11.6, 41.4], [-2.13, 10.34, 40.92], [-6.2, 9.3, 39.46], [-5.09, 11.45, 39.0], [-3.12, 10.08, 38.47], [-7.15, 9.02, 37.12], [-5.8, 11.26, 36.66], [-3.82, 9.94, 36.15], [-6.87, 9.07, 35.83], [-2.71, 12.15, 35.42], [-4.12, 9.89, 34.85], [-6.23, 9.2, 33.56], [-2.13, 12.32, 33.19], [-3.0, 10.22, 32.47]], "relaxed_positions_A": [[-2.19, 4.4, 7.35], [-4.39, 4.4, 9.12], [-4.39, 6.6, 10.88], [-2.2, 4.4, 13.53], [-2.2, 6.6, 15.3], [-4.4, 6.6, 17.07], [-2.2, 4.4, 19.82], [-4.4, 4.4, 21.59], [-4.4, 6.6, 23.36], [-2.37, 4.66, 26.45], [-1.11, 6.91, 29.61], [-4.71, 7.88, 31.11], [-2.19, 8.8, 7.35], [-4.39, 8.8, 9.12], [-4.39, 11.0, 10.88], [-2.2, 8.81, 13.53], [-2.2, 11.01, 15.3], [-4.4, 11.01, 17.07], [-2.2, 8.81, 19.82], [-4.4, 8.81, 21.59], [-4.4, 11.01, 23.36], [-0.92, 9.13, 26.71], [-1.97, 10.29, 29.62], [-5.5, 11.59, 31.05], [-2.19, 13.21, 7.35], [-4.39, 13.2, 9.12], [-4.39, 15.41, 10.88], [-2.2, 13.21, 13.53], [-6.6, 6.6, 15.3], [-4.4, 15.41, 17.07], [-2.2, 13.21, 19.82], [-4.4, 13.21, 21.59], [-4.4, 15.41, 23.36], [-2.28, 12.91, 26.72], [-5.77, 6.53, 26.89], [-4.3, 15.38, 29.91], [-6.59, 8.8, 7.35], [-8.79, 8.8, 9.12], [0.01, 2.2, 10.88], [-6.6, 8.81, 13.53], [-6.6, 11.01, 15.3], [0.0, 2.2, 17.07], [-6.6, 8.81, 19.82], [0.0, 0.0, 21.59], [0.0, 2.2, 23.36], [-5.08, 9.03, 27.08], [0.76, 2.22, 26.75], [-0.13, 3.37, 29.51], [-6.59, 13.21, 7.35], [0.01, 4.4, 9.12], [0.01, 6.6, 10.88], [2.2, 4.4, 13.53], [2.2, 6.6, 15.3], [0.0, 6.6, 17.07], [2.2, 4.4, 19.82], [0.0, 4.4, 21.59], [0.0, 6.6, 23.36], [-6.23, 12.88, 26.25], [1.4, 6.56, 28.2], [1.56, 9.33, 31.06], [2.22, 8.8, 7.35], [0.01, 8.8, 9.12], [0.01, 11.0, 10.88], [2.2, 8.81, 13.53], [-2.2, 2.2, 15.3], [0.0, 11.01, 17.07], [2.2, 8.81, 19.82], [0.0, 8.81, 21.59], [0.0, 11.01, 23.36], [3.39, 9.02, 26.78], [0.95, 11.05, 26.63], [-3.79, 4.25, 31.08], [-4.59, 5.82, 43.06], [-6.6, 7.21, 42.72], [-1.51, 6.79, 42.21], [-4.67, 5.91, 41.77], [-3.52, 8.1, 41.41], [-1.18, 6.83, 40.93], [-5.26, 5.79, 39.47], [-4.14, 7.94, 39.01], [-2.18, 6.57, 38.48], [-1.72, 14.32, 37.14], [-4.87, 7.74, 36.68], [-2.89, 6.41, 36.14], [-1.59, 14.31, 35.82], [-1.8, 8.62, 35.41], [-3.33, 6.3, 34.89], [-5.38, 5.67, 33.52], [-1.3, 8.74, 33.16], [-2.15, 6.66, 32.46], [0.7, 11.1, 43.06], [-1.32, 12.49, 42.72], [-0.63, 3.27, 42.21], [0.61, 11.2, 41.77], [-2.64, 4.58, 41.41], [-0.3, 3.31, 40.93], [0.02, 11.08, 39.47], [-3.26, 4.42, 39.01], [-1.3, 3.05, 38.48], [-0.85, 10.8, 37.11], [-4.0, 4.22, 36.68], [-2.02, 2.89, 36.11], [-0.72, 10.8, 35.79], [-0.93, 5.08, 35.36], [-2.5, 2.76, 34.89], [-0.11, 10.94, 33.47], [-0.32, 5.23, 33.12], [-1.16, 3.12, 32.29], [1.58, 7.58, 43.06], [-0.44, 8.97, 42.72], [-4.15, 17.36, 42.21], [1.49, 7.67, 41.77], [2.65, 9.86, 41.41], [-8.23, 8.59, 40.93], [0.91, 7.55, 39.47], [2.02, 9.7, 39.01], [3.99, 8.34, 38.48], [0.02, 7.28, 37.13], [1.27, 9.49, 36.67], [3.27, 8.17, 36.12], [0.15, 7.26, 35.81], [-0.06, 1.56, 35.39], [2.81, 8.06, 34.88], [0.75, 7.42, 33.5], [0.49, 1.65, 33.15], [4.08, 8.35, 32.47], [-6.35, 12.86, 43.06], [0.44, 5.45, 42.72], [-3.27, 13.83, 42.21], [-6.43, 12.96, 41.77], [-5.28, 15.14, 41.41], [-2.94, 13.88, 40.93], [1.79, 4.03, 39.47], [2.9, 6.18, 39.01], [-3.94, 13.62, 38.48], [0.89, 3.75, 37.14], [2.15, 5.97, 36.67], [-4.65, 13.47, 36.13], [1.03, 3.74, 35.81], [-3.54, 15.67, 35.47], [-5.11, 13.34, 34.89], [1.66, 3.86, 33.52], [-2.97, 15.81, 33.27], [-3.9, 13.75, 32.51], [-5.47, 9.34, 43.06], [-7.48, 10.73, 42.72], [-2.39, 10.31, 42.21], [-5.55, 9.43, 41.77], [-4.4, 11.62, 41.41], [-2.06, 10.36, 40.93], [-6.14, 9.32, 39.47], [-5.02, 11.46, 39.01], [-3.06, 10.1, 38.48], [-7.02, 9.05, 37.15], [-5.77, 11.27, 36.68], [-3.78, 9.94, 36.15], [-6.89, 9.05, 35.83], [-2.68, 12.14, 35.42], [-4.21, 9.84, 34.9], [-6.27, 9.18, 33.53], [-2.17, 12.3, 33.17], [-3.05, 10.2, 32.49]], "largest_force_eV_per_A": 0.067}, "notes_on_the_results": {"warnings": ["The Fermi level has reached r²SCAN's own conduction band, whose carriers hold it back, so the barriers are less sure. The edges are read just behind the relaxed atoms.", "A negative barrier's size isn't reliable, since the edges were corrected after the charge had settled, and the k-mesh misses the band's extremum. It means that there is little or no barrier, and that the other is about the gap.", "The joined cell has rearranged, moving an atom of I in HgI₂ by 3.5 Å, and another search could end elsewhere.", "The crystals have begun to react or mix, and the values include that. These atoms have lost at least half of their shortest bonds to their own crystal, and are bonded to the other: 2 Hg of HgI₂ (from I to Y) and 6 I of HgI₂ (from Hg to Y)."]}, "run_times": ["structure search with the learned potential PET-MAD and D3 (162 atoms): 428 s on 16 vCPUs (Intel Xeon).", "r²SCAN+rVV10 potentials and edges of a bulk crystal in our DFT code (6 atoms): 5 s on 16 vCPUs (AMD EPYC).", "HSE06 band edges of a bulk crystal in our DFT code (6 atoms): 13 s on 16 vCPUs (AMD EPYC).", "r²SCAN+rVV10 relaxation of a slab in our DFT code, 4 runs (72 to 162 atoms): 71 to 1,361 s each on 16 vCPUs (AMD EPYC, Intel Xeon).", "r²SCAN+rVV10 single point of a slab in our DFT code, 2 runs (162 atoms): 476 to 657 s each on 60 vCPUs (AMD EPYC, Intel Xeon).", "r²SCAN+rVV10 single point of a slab in our DFT code, 3 runs (72 to 90 atoms): 72 to 179 s each on 16 vCPUs (AMD EPYC).", "r²SCAN+rVV10 relaxation of a slab in our DFT code (90 atoms): 475 s on 16 vCPUs (Intel Xeon)."]}